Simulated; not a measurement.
{"formula": "KCa2AtO6", "space_group": "R3", "property": "orbital make-up of the electronic states", "method": {"name": "r²SCAN, with Löwdin's projections of the states", "program": "our DFT code", "known_error": "In our tests on 61 crystals, our DFT code and VASP agreed within 0.05 eV on a centre and 1 point on a share nine times in ten, but another choice of orbitals often changes a share by 10 to 60% of itself, and typically moves a centre by 0.1 eV, or by 0.3 for an early metal's d and 0.7 for a metal's p."}, "notes": ["Our DFT code projects the states on free atoms' orbitals, made orthogonal by Löwdin's method, and our own script averages over energy, so counts and shares are approximate.", "A shell's centre is the mean energy of the middle 80% of its filled states, over all its element's atoms, and its marks are the means around their 10% and 90% points. Its count includes its share of the bonds, so a formally empty shell has one too.", "What a shell has below the lowest energy that is counted, as in the 2s bands of N, O and F, is left out, so its count can be short.", "Energies are from the valence-band top, and states are counted down to −12 eV, or −17 for K 3p. A shell may have gaps between its marks, so its centre is a mean and needn't be a level. Weight in a distant band can pull a mark far out, and the centre too.", "The shares of the highest filled and the lowest empty state are means over any states that are degenerate with them. Those within 0.3 eV can differ, since a flatter band nearby can outweigh that state.", "The rest of the states lies in shells that aren't named, such as most elements' outer s, or in no orbital, as between the atoms. Most metals' empty p shells aren't projected on, so their neighbours' counts and shares take in part of that weight.", "The empty d shell of Ca is projected on for the shares, and not for the counts.", "The d shell of Ca is wide enough to take in part of the neighbours' states, so its weight in the filled states can be too high.", "These states are calculated without spin–orbit coupling, which would split At 6p.", "The remaining notes are on the crystal's structure and ground state.", "Nearly all the compounds of At from which the hull is built are copies of like elements' compounds, so a missing competing phase is likelier than usual.", "Spin–orbit coupling, left out unless a result names it, is strong in At. In our r²SCAN tests it raised four astatides' formation energies by 0.2 eV per At atom, lowered KAtF₄'s by as much, and narrowed the astatides' gaps by up to 0.9 eV.", "The gap in r²SCAN is typically 20 to 30% too narrow, by our tests."], "values": {"filled_shells": {"K 3p": {"electrons_per_atom": 6.0, "centre_eV": -11.07, "lower_mark_eV": -11.4, "upper_mark_eV": -10.8}, "At 6p": {"electrons_per_atom": 1.5, "centre_eV": -4.87, "lower_mark_eV": -4.9, "upper_mark_eV": -4.8}, "O 2p": {"electrons_per_atom": 5.1, "centre_eV": -1.48, "lower_mark_eV": -4.2, "upper_mark_eV": -0.2}}, "shares_within_0.3_eV_of_the_valence_band_top_percent": {"O 2p": 96, "Ca 3d": 2, "the rest": 2}, "shares_within_0.3_eV_of_the_conduction_band_bottom_percent": {"O 2p": 65, "Ca 3d": 4, "the rest": 31}, "shares_of_the_highest_filled_state_percent": {"O 2p": 98, "the rest": 2}, "shares_of_the_lowest_empty_state_percent": {"O 2p": 60, "Ca 3d": 3, "the rest": 37}}, "structure": {"cell": {"a": 5.893, "c": 15.731}, "sites": [["K", "3a", 0, 0, 0], ["Ca", "3a", 0, 0, 0.2135], ["Ca", "3a", 0, 0, 0.7288], ["At", "3a", 0, 0, 0.526], ["O", "9b", 0.0474, 0.3726, 0.1257], ["O", "9b", 0.0912, 0.7035, 0.2731]], "relaxed_in": "r²SCAN", "starting_structure": "a guess, made by putting other elements into another crystal's structure, with its cell estimated from like compounds, by learned potentials and a fit to DFT's volumes"}, "ground_state": {"method": "r²SCAN", "program": "our DFT code", "energy_above_hull_meV_per_atom": 39, "magnetic_order": "none"}, "notes_on_the_results": {"notes": ["The highest energy at which K 3p holds most of the states is −10.70 eV, and the next band begins 5.70 eV above that."]}, "run_times": {"this_property": ["Our DFT code, r²SCAN single point with density of states, 2 runs (10 atoms, 5×5×5 k-mesh, 12×12×12 k-mesh for the density of states): 17 to 28 s each on 16 vCPUs.", "Of these, the runs added for the analysis of the shells (methods run: r²SCAN) used 7.5 vCPU-minutes.", "Of these, the runs added for the analysis of the band edges (methods run: r²SCAN) used 4.5 vCPU-minutes.", "A calculation may also rest on runs that weren't added for it."]}}